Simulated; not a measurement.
{"material": "amorphous Si₅₆Ta₂₉Sc₁₅ oxide", "family": "silicate, aluminate and oxynitride glasses", "design": {"Al": 0, "Mg": 0, "Sr": 0, "La": 0, "Y": 0, "Sc": 15, "Ta": 29, "Ti": 0, "nitrogen": 0}, "nominal_atomic_percent": {"Si": 18.24, "Ta": 9.45, "Sc": 4.89, "O": 67.43}, "method": "One small cell of this glass, which a learned potential quenched from the melt. r²SCAN in the DFT code relaxed the atoms without spin, in a cell whose volume the potential had set, and HSE06 was run on the result. A gap lies between a cell's highest filled and lowest empty levels at Γ, so tail and defect states count. The formation energy is from the elements' crystals and O₂ and N₂ molecules, with no correction. The quench is many orders of magnitude faster than any real melt's, and the glass has no hydrogen or pores, so a deposited film may be denser or lighter. This composition may crystallise or unmix when it is really melted.", "check_against_measurements": "None of these values has been checked against measurements.", "atoms_in_the_cell": {"O": 56, "Sc": 4, "Si": 15, "Ta": 8}, "shows_crystalline_order": false, "formation_energy_ev_per_atom": -3.0, "r2scan_gap_ev": 3.581, "hse06_gap_ev": 4.686, "relaxation": {"converged": true, "steps": 10, "energy_change_ev": -0.248, "largest_force_left_ev_per_angstrom": 0.052}, "structure_from_the_learned_potential": {"cubic_cell_side_angstrom": 10.793, "positions_angstrom": {"O": [[8.181, 9.259, 9.394], [2.381, 8.258, 1.232], [5.834, 4.921, 4.774], [3.629, 6.277, 4.388], [10.735, 5.368, 1.134], [1.824, 2.177, 2.769], [0.508, 10.029, 10.619], [1.897, 5.069, 6.03], [6.318, 5.663, 2.195], [4.924, 3.221, 2.376], [6.877, 3.698, 8.854], [9.069, 9.13, 0.994], [9.892, 0.431, 8.539], [3.01, 3.691, 4.168], [2.671, 8.728, 8.91], [5.176, 0.148, 5.481], [7.67, 10.627, 7.271], [3.616, 2.289, 0.513], [10.338, 4.505, 6.947], [1.269, 5.607, 3.446], [1.61, 3.202, 7.976], [5.092, 6.905, 6.446], [8.255, 7.366, 2.686], [10.04, 3.054, 1.593], [0.977, 2.705, 5.443], [8.473, 2.09, 6.849], [0.413, 7.365, 7.885], [9.975, 0.192, 5.786], [8.923, 0.972, 0.561], [7.387, 2.58, 1.919], [9.807, 6.555, 5.135], [9.407, 1.255, 3.241], [1.43, 3.381, 0.127], [6.132, 0.111, 2.382], [5.764, 8.316, 1.794], [8.458, 4.482, 3.519], [5.666, 1.884, 7.373], [5.988, 1.501, 10.003], [9.668, 9.489, 3.61], [6.542, 2.538, 4.57], [2.884, 5.236, 1.486], [4.2, 10.383, 0.908], [9.836, 3.802, 9.82], [4.022, 9.648, 3.477], [4.227, 3.237, 8.969], [10.761, 7.528, 2.332], [3.036, 6.633, 7.908], [2.52, 0.745, 9.384], [7.668, 0.05, 4.743], [8.391, 5.763, 7.928], [8.411, 8.194, 7.015], [5.851, 8.841, 8.065], [6.067, 7.432, 4.153], [1.478, 6.623, 10.183], [2.791, 0.861, 4.841], [3.408, 9.236, 6.063]], "Sc": [[2.531, 9.862, 10.667], [5.581, 1.504, 1.104], [9.955, 5.752, 3.292], [8.708, 3.817, 8.202]], "Si": [[8.9, 1.96, 1.865], [5.167, 6.357, 4.946], [9.203, 0.061, 4.32], [9.157, 0.634, 7.136], [1.799, 7.288, 8.753], [2.415, 5.245, 4.523], [10.656, 3.917, 0.375], [5.031, 9.749, 2.169], [3.81, 10.361, 4.905], [9.447, 8.482, 2.388], [2.101, 2.243, 4.38], [6.598, 7.2, 2.634], [5.748, 2.583, 8.845], [0.976, 3.86, 6.635], [7.473, 9.127, 7.952]], "Ta": [[4.142, 8.177, 7.441], [1.536, 6.653, 1.337], [2.571, 2.536, 9.498], [6.688, 4.012, 3.282], [6.634, 1.251, 5.867], [3.092, 3.41, 1.911], [9.526, 10.318, 10.327], [9.629, 6.684, 6.958]]}}, "structure_relaxed_by_dft": {"cubic_cell_side_angstrom": 10.793, "positions_angstrom": {"O": [[8.176, 9.254, 9.425], [2.332, 8.231, 1.195], [5.832, 4.942, 4.774], [3.621, 6.304, 4.378], [10.705, 5.39, 1.091], [1.848, 2.156, 2.768], [0.468, 9.961, 10.545], [1.89, 5.082, 6.005], [6.322, 5.685, 2.222], [4.91, 3.249, 2.364], [6.929, 3.62, 8.998], [9.053, 9.27, 1.075], [9.832, 0.487, 8.56], [3.007, 3.705, 4.149], [2.68, 8.694, 8.927], [5.18, 0.15, 5.467], [7.671, 10.595, 7.257], [3.629, 2.296, 0.501], [10.369, 4.529, 6.974], [1.257, 5.62, 3.431], [1.639, 3.218, 7.967], [5.094, 6.956, 6.427], [8.24, 7.386, 2.666], [10.048, 3.092, 1.626], [0.986, 2.713, 5.444], [8.45, 2.09, 6.818], [0.435, 7.249, 7.917], [9.989, 0.203, 5.797], [8.95, 1.059, 0.522], [7.407, 2.584, 1.953], [9.781, 6.508, 5.12], [9.463, 1.206, 3.213], [1.457, 3.405, 0.184], [6.061, 0.121, 2.362], [5.75, 8.335, 1.779], [8.434, 4.498, 3.536], [5.752, 1.911, 7.38], [5.963, 1.4, 10.011], [9.666, 9.437, 3.684], [6.522, 2.587, 4.589], [2.929, 5.259, 1.512], [4.102, 10.321, 0.905], [9.895, 3.771, 9.801], [3.998, 9.626, 3.491], [4.255, 3.192, 8.975], [10.737, 7.534, 2.301], [3.081, 6.625, 7.891], [2.48, 0.791, 9.403], [7.687, 0.101, 4.725], [8.307, 5.672, 7.758], [8.46, 8.162, 7.078], [5.867, 8.83, 8.084], [6.051, 7.468, 4.141], [1.551, 6.527, 10.177], [2.788, 0.863, 4.85], [3.408, 9.25, 6.092]], "Sc": [[2.481, 9.866, 10.634], [5.604, 1.547, 1.106], [9.929, 5.773, 3.286], [8.696, 3.788, 8.227]], "Si": [[8.928, 1.967, 1.878], [5.162, 6.377, 4.924], [9.223, 0.049, 4.336], [9.136, 0.645, 7.131], [1.83, 7.232, 8.754], [2.417, 5.251, 4.499], [10.66, 3.925, 0.373], [4.98, 9.751, 2.148], [3.808, 10.365, 4.909], [9.438, 8.504, 2.395], [2.11, 2.255, 4.373], [6.583, 7.234, 2.623], [5.785, 2.531, 8.882], [0.992, 3.875, 6.635], [7.5, 9.115, 7.972]], "Ta": [[4.167, 8.189, 7.455], [1.528, 6.62, 1.325], [2.582, 2.57, 9.506], [6.681, 4.042, 3.263], [6.63, 1.273, 5.838], [3.079, 3.41, 1.882], [9.499, 10.353, 10.325], [9.63, 6.615, 6.95]]}}, "run_times": ["a learned potential's quench at 7 K/ps in LAMMPS, 4 melts to a run, 4 runs (396 to 402 atoms): 3,865 to 4,631 s each on 4 vCPUs (AMD EPYC).", "a learned potential's quench of 6 small cells in LAMMPS (83 atoms): 273 s on 4 vCPUs (AMD EPYC).", "r²SCAN relaxation, 6 runs (83 atoms): 52 to 81 s each on 16 vCPUs (AMD EPYC).", "r²SCAN single point, 6 runs (83 atoms): 6 to 9 s each on 16 vCPUs (AMD EPYC).", "HSE06 single point, 6 runs (83 atoms): 16 to 29 s each on 16 vCPUs (AMD EPYC)."]}